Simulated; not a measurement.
{"material": "amorphous Y₄₃Al₃₅Si₁₂La₁₀ oxide", "family": "silicate, aluminate and oxynitride glasses", "design": {"Al": 35, "Mg": 0, "Sr": 0, "La": 10, "Y": 43, "Sc": 0, "Ta": 0, "Ti": 0, "nitrogen": 0}, "nominal_atomic_percent": {"Y": 16.8, "Al": 13.67, "Si": 4.69, "La": 3.91, "O": 60.94}, "method": "One small cell of this glass, which a learned potential quenched from the melt. r²SCAN in the DFT code relaxed the atoms without spin, in a cell whose volume the potential had set, and HSE06 was run on the result. A gap lies between a cell's highest filled and lowest empty levels at Γ, so tail and defect states count. The formation energy is from the elements' crystals and O₂ and N₂ molecules, with no correction. The quench is many orders of magnitude faster than any real melt's, and the glass has no hydrogen or pores, so a deposited film may be denser or lighter. This composition may crystallise or unmix when it is really melted.", "check_against_measurements": "None of these values has been checked against measurements.", "atoms_in_the_cell": {"Al": 11, "La": 3, "O": 50, "Si": 4, "Y": 14}, "shows_crystalline_order": false, "formation_energy_ev_per_atom": -3.458, "r2scan_gap_ev": 4.319, "hse06_gap_ev": 5.347, "relaxation": {"converged": true, "steps": 8, "energy_change_ev": -0.099, "largest_force_left_ev_per_angstrom": 0.022}, "structure_from_the_learned_potential": {"cubic_cell_side_angstrom": 10.343, "positions_angstrom": {"Al": [[6.607, 6.533, 5.289], [3.326, 7.485, 5.177], [3.354, 0.003, 9.733], [7.172, 8.63, 2.844], [7.566, 0.724, 5.567], [9.198, 0.903, 8.058], [7.129, 3.301, 3.888], [1.098, 8.042, 3.07], [0.657, 5.57, 5.118], [9.817, 10.228, 3.566], [1.388, 2.618, 4.511]], "La": [[5.29, 0.964, 1.843], [5.382, 8.443, 7.984], [1.871, 2.815, 8.872]], "O": [[8.038, 10.267, 4.006], [5.066, 3.504, 8.004], [2.788, 8.088, 3.637], [5.476, 2.603, 3.72], [7.236, 7.026, 1.798], [4.848, 6.652, 4.886], [1.623, 0.626, 9.894], [5.499, 9.11, 2.654], [9.4, 5.927, 5.805], [9.543, 1.309, 1.196], [8.278, 3.588, 2.61], [0.496, 6.21, 3.431], [0.37, 1.393, 3.75], [0.374, 6.881, 9.331], [0.397, 9.538, 2.147], [4.208, 4.17, 5.792], [9.031, 10.161, 9.493], [0.607, 8.687, 7.561], [0.845, 3.234, 0.572], [7.974, 9.481, 1.503], [4.463, 2.546, 0.155], [3.458, 0.97, 8.03], [9.579, 5.497, 0.926], [5.442, 7.094, 10.194], [2.054, 6.354, 5.83], [2.507, 1.549, 5.382], [7.712, 7.525, 4.175], [7.772, 2.49, 5.313], [6.707, 5.026, 4.072], [2.279, 3.469, 3.189], [6.809, 4.87, 0.253], [2.903, 8.591, 9.444], [8.085, 2.255, 8.314], [2.475, 5.062, 9.513], [0.159, 8.856, 4.517], [7.192, 1.457, 0.409], [4.442, 6.052, 7.827], [1.644, 7.462, 1.39], [3.832, 5.595, 1.739], [3.286, 10.32, 1.301], [8.098, 6.935, 9.599], [5.172, 10.132, 9.709], [9.366, 4.624, 8.833], [0.54, 3.835, 5.465], [6.053, 0.64, 6.531], [8.719, 10.331, 6.653], [6.657, 5.109, 6.606], [3.396, 8.58, 6.56], [6.989, 7.738, 6.614], [0.382, 1.623, 7.588]], "Si": [[9.452, 5.993, 9.694], [5.101, 4.813, 7.006], [6.891, 6.515, 0.306], [8.411, 0.355, 0.588]], "Y": [[4.58, 4.748, 10.078], [8.6, 5.775, 3.01], [5.931, 1.667, 8.864], [1.819, 10.267, 6.793], [1.581, 5.179, 1.437], [9.168, 8.169, 6.193], [4.386, 4.682, 3.648], [8.747, 3.325, 0.48], [3.867, 8.014, 1.547], [8.775, 3.941, 6.784], [0.696, 8.915, 10.213], [2.216, 6.927, 8.061], [4.486, 1.987, 5.918], [1.379, 1.4, 1.697]]}}, "structure_relaxed_by_dft": {"cubic_cell_side_angstrom": 10.343, "positions_angstrom": {"Al": [[6.593, 6.529, 5.264], [3.323, 7.463, 5.168], [3.362, 10.335, 9.743], [7.159, 8.637, 2.878], [7.563, 0.718, 5.597], [9.221, 0.9, 8.071], [7.144, 3.279, 3.875], [1.066, 8.028, 3.085], [0.639, 5.58, 5.143], [9.821, 10.225, 3.623], [1.376, 2.638, 4.501]], "La": [[5.36, 0.881, 1.827], [5.378, 8.474, 7.961], [1.936, 2.793, 8.856]], "O": [[8.041, 10.22, 4.052], [5.054, 3.505, 7.974], [2.754, 8.078, 3.646], [5.493, 2.576, 3.7], [7.316, 7.095, 1.755], [4.835, 6.622, 4.839], [1.642, 0.602, 9.937], [5.463, 9.051, 2.747], [9.437, 5.96, 5.927], [9.536, 1.327, 1.208], [8.295, 3.575, 2.597], [0.456, 6.235, 3.465], [0.37, 1.39, 3.755], [0.404, 6.85, 9.341], [0.284, 9.481, 2.169], [4.187, 4.162, 5.771], [9.004, 10.17, 9.519], [0.6, 8.689, 7.616], [0.86, 3.218, 0.548], [7.747, 9.637, 1.509], [4.427, 2.587, 0.116], [3.448, 0.927, 8.014], [9.595, 5.487, 0.906], [5.473, 7.12, 10.2], [2.062, 6.332, 5.832], [2.506, 1.574, 5.365], [7.742, 7.499, 4.168], [7.777, 2.48, 5.311], [6.732, 5.014, 4.061], [2.273, 3.478, 3.173], [6.837, 4.903, 0.278], [2.924, 8.577, 9.461], [8.119, 2.27, 8.298], [2.489, 5.069, 9.546], [0.21, 8.895, 4.6], [7.207, 1.554, 0.36], [4.432, 6.045, 7.808], [1.624, 7.47, 1.398], [3.835, 5.605, 1.73], [3.329, 10.301, 1.319], [8.126, 6.938, 9.568], [5.187, 10.168, 9.716], [9.387, 4.62, 8.822], [0.496, 3.84, 5.441], [6.051, 0.628, 6.557], [8.717, 10.331, 6.678], [6.635, 5.111, 6.584], [3.392, 8.551, 6.557], [6.961, 7.744, 6.581], [0.425, 1.555, 7.602]], "Si": [[9.468, 5.987, 9.678], [5.083, 4.812, 6.979], [6.92, 6.541, 0.289], [8.381, 0.408, 0.585]], "Y": [[4.606, 4.777, 10.06], [8.591, 5.768, 2.958], [5.927, 1.689, 8.859], [1.8, 10.235, 6.727], [1.608, 5.179, 1.384], [9.156, 8.178, 6.218], [4.399, 4.653, 3.619], [8.789, 3.325, 0.456], [3.851, 8.006, 1.583], [8.724, 3.959, 6.789], [0.692, 8.899, 10.189], [2.218, 6.926, 8.05], [4.48, 1.982, 5.918], [1.373, 1.396, 1.696]]}}, "run_times": ["a learned potential's quench at 7 K/ps in LAMMPS, 4 melts to a run, 4 runs (399 to 402 atoms): 4,035 to 4,088 s each on 4 vCPUs (AMD EPYC).", "a learned potential's quench of 6 small cells in LAMMPS (82 atoms): 194 s on 4 vCPUs (AMD EPYC).", "r²SCAN relaxation, 6 runs (79 to 82 atoms): 37 to 96 s each on 16 vCPUs (AMD EPYC).", "r²SCAN single point, 6 runs (79 to 82 atoms): 10 to 28 s each on 16 vCPUs (AMD EPYC, Intel Xeon).", "HSE06 single point, 6 runs (79 to 82 atoms): 23 to 27 s each on 16 vCPUs (AMD EPYC, Intel Xeon)."]}